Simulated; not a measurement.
{"series": "Local modes of Be_Si–F_i in 4H-SiC, by charge", "what_changes": "the charge", "about": "These values are gathered from the members' own records, and the series may have further members that aren't given here. A pair of members is compared in the methods that have both. The methods disagree on it if two put it in opposite orders, each by more than any stated margin, and it's otherwise too close to tell if one is within that margin. Signs are counted likewise. A percentage is null where the mean size is within the margin. Agreement between methods doesn't show that they're right.", "quantities": [{"quantity": "the harmonic wavenumber of the highest local vibrational mode of the defect's light atoms and their neighbours, in cm⁻¹", "methods_and_checks": ["Plane-wave PAW DFT in VASP, by finite displacements, in cells of 64 to 224 sites. Each method relaxes the defect itself, on one fixed lattice. A mode counts as local only outside the host's phonon bands, so a defect with none may still vibrate faster than one whose mode lies in a gap between them. Another method's value is for the mode that is highest in r²SCAN, though it may not be that method's own highest. It's r²SCAN's value times their ratio, which may be from a smaller cell or fewer k-points. A small v is a vacancy. For modes of heavier atoms, r²SCAN passed a check against 45 measured lines in semiconductors, with none in an oxide. It found no mode for one. Its harmonic values of the rest were 2.0% off on average and 9% at worst, and its changes between defects in one host were 8% off, with the right sign in 269 of the 270 that were over 3%. HSE06 was about 2% off, and PBEsol and RPBE 3 to 4% too low."], "members": [{"member": "-1", "note": "In r²SCAN it lies 4% above the host's phonon bands, but so near them that the longest longitudinal optical waves, which the cell lacks, may reach it. The light atom with the largest share is F (40%), which is nearest to C at 1.45 Å and Be at 1.54 Å.", "r²SCAN": 994.0, "HSE06": 1042.0, "PBEsol": 974.0, "RPBE": 951.0}, {"member": "0", "note": "In r²SCAN it lies 5% above the host's phonon bands, but so near them that the longest longitudinal optical waves, which the cell lacks, may reach it. The light atom with the largest share is Be (44%), which is nearest to F at 1.52 Å and C at 1.70 Å.", "r²SCAN": 1006.0, "HSE06": 1014.0, "PBEsol": 945.0, "RPBE": 977.0}], "agreement": {"margin": 10.0, "all methods": {"on_each_member's_sign": {"agree": 2, "disagree": 0}, "on_each_pair's_order": {"agree": 0, "disagree": 1}}, "HSE06 against r²SCAN": {"on_each_member's_sign": {"agree": 2, "disagree": 0}, "on_each_pair's_order": {"agree": 0, "disagree": 1}, "mean_difference": 28.0, "mean_absolute_difference_as_percent_of_the_mean_size": 2.8, "mean_absolute_difference_in_changes_between_members_as_percent_of_their_mean_size": 333.3}, "PBEsol against r²SCAN": {"on_each_member's_sign": {"agree": 2, "disagree": 0}, "on_each_pair's_order": {"agree": 0, "disagree": 1}, "mean_difference": -40.5, "mean_absolute_difference_as_percent_of_the_mean_size": 4.0, "mean_absolute_difference_in_changes_between_members_as_percent_of_their_mean_size": 341.7}, "RPBE against r²SCAN": {"on_each_member's_sign": {"agree": 2, "disagree": 0}, "on_each_pair's_order": {"agree": 1, "disagree": 0}, "mean_difference": -36.0, "mean_absolute_difference_as_percent_of_the_mean_size": 3.6, "mean_absolute_difference_in_changes_between_members_as_percent_of_their_mean_size": 116.7}}}]}